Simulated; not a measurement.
{"formula": "Au3ScO6", "space_group": "P-1", "property": "lattice thermal conductivity", "of": {"temperature_K": 600}, "method": {"name": "the phonons' Boltzmann equation with three-phonon, four-phonon and isotope scattering, and wave-like tunnelling between branches, on forces from r²SCAN", "program": "The DFT code, phono3py 4.13 and FourPhonon 1.3, with our own scripts for the force constants", "known_error": "In our test of r²SCAN near 300 K on 44 crystals that are bonded in three dimensions, it lay typically 13% above single crystals' measured values and 50% above polycrystals', and one in ten was off by a factor of 2."}, "notes": ["The crystal is taken as perfectly ordered, and any mixing of its elements on one kind of site, as in a solid solution, would usually lower the conductivity, and greatly if their masses differ widely.", "The conductivity is a mean over directions, for the perfect lattice as it is at 0 K, whether or not that survives to this temperature.", "The force constants were fitted to the forces in 142 randomly displaced supercells, with Born charges found by perturbation theory with r²SCAN.", "The strongest bonds set the cubic forces' share, which says little of a loosely held atom.", "The carriers' medians are weighted by the heat that each mode carries, and that of the free path needn't be the product of the other two. These medians follow whichever modes still carry the heat, so more scattering can raise them.", "The carriers' speed along a direction is only its part that way, and the figures that name no direction are of the mean.", "Branches are counted from the lowest at each wavevector.", "The phonons' mesh has 891 wavevectors, and a listed mode's share of the heat is that of all its equivalent wavevectors together. The modes nearest Γ also stand for the longer waves that the mesh misses, so their shares, and those of the lowest frequencies, depend on the mesh. The four-phonon rates are sampled at random, so the lifetime and share of a mode that is scattered mostly that way can be far off.", "Tunnelling between branches is in the conductivity, and is left out of the shares of the heat and of the medians.", "An element's sites are numbered in the order in which the structure lists them.", "Wavevectors q are in the reciprocal axes of the conventional cell.", "The values leave out spin–orbit coupling.", "The remaining notes are on the crystal's structure and ground state.", "In our tests on compounds of Rh, Ir, Pd, Pt or Au with oxygen or a halogen, the gap in r²SCAN was typically 30 to 50% narrower than HSE06's, which may itself be too wide."], "structure": {"cell": {"a": 4.367, "b": 5.727, "c": 5.832, "alpha": 67.9, "beta": 87.1, "gamma": 90.82}, "sites": [["Au", "1a", 0, 0, 0], ["Au", "1e", 0.5, 0.5, 0], ["Au", "1f", 0.5, 0, 0.5], ["Sc", "1g", 0, 0.5, 0.5], ["O", "2i", 0.1793, 0.1435, 0.6517], ["O", "2i", 0.2393, 0.6884, 0.154], ["O", "2i", 0.3172, 0.6549, 0.6745]], "relaxed_in": "r²SCAN", "starting_structure": "a guess, made by putting other elements into another crystal's structure, and relaxing or resizing it with learned potentials"}, "values": {"conductivity_W_per_m_K": 4.6, "conductivity_by_axis_W_per_m_K": {"a": 3.7, "b": 5.4, "c": 4.6}, "principal_conductivities_W_per_m_K": [1.9, 5.0, 7.0], "isotopically_pure_conductivity_W_per_m_K": 4.6, "conductivity_in_100_nm_grains_W_per_m_K": 3.7, "conductivity_by_axis_within_one_100_nm_grain_W_per_m_K": {"a": 3.0, "b": 4.3, "c": 3.7}, "frequency_below_which_heat_is_carried_in_100_nm_grains_cm-1": {"50%": 68, "90%": 186}, "percent_of_heat_by_the_lowest_three_branches_in_100_nm_grains": 65, "lattice_thermal_diffusivity_mm2_per_s": 1.6, "isochoric_heat_capacity_MJ_per_m3_K": 2.83, "heat_carriers": {"median_free_path_nm": 16, "median_speed_km_per_s": 2.7, "median_lifetime_ps": 5.6, "percent_of_heat_capacity_that_carries_half_the_heat": 1.7}, "heat_carriers_along_the_best_direction": {"median_speed_km_per_s": 2.5, "median_lifetime_ps": 6.0, "percent_of_heat_capacity_that_carries_half_the_heat": 0.86}, "heat_carriers_along_the_worst_direction": {"median_speed_km_per_s": 1.4, "median_lifetime_ps": 6.4, "percent_of_heat_capacity_that_carries_half_the_heat": 0.66}, "frequency_below_which_heat_is_carried_cm-1": {"50%": 59, "90%": 161}, "percent_of_heat_by_frequency_cm-1": {"0 to 25": 12, "25 to 50": 29, "50 to 75": 23, "75 to 100": 12, "100 to 125": 8, "125 to 150": 4, "150 to 175": 3, "175 to 200": 2, "200 to 225": 1, "225 to 250": 1, "over 250": 5}, "percent_of_heat_by_branch": {"1": 24, "2": 27, "3": 20, "4": 5, "5": 3, "6": 5, "7 to 30": 16}, "modes_that_carry_the_most_heat": [{"branch": 3, "at": "q = (1/11, 0, 0)", "equivalent_wavevectors": 2, "frequency_cm-1": 31, "speed_km_per_s": 6.3, "lifetime_ps": 15, "percent_of_heat": 1.8}, {"branch": 3, "at": "q = (0, 1/9, 1/9)", "equivalent_wavevectors": 2, "frequency_cm-1": 40, "speed_km_per_s": 6.2, "lifetime_ps": 16, "percent_of_heat": 1.8}, {"branch": 2, "at": "q = (0, 0, 1/9)", "equivalent_wavevectors": 2, "frequency_cm-1": 20, "speed_km_per_s": 3.6, "lifetime_ps": 45, "percent_of_heat": 1.6}, {"branch": 3, "at": "q = (0, 1/9, 0)", "equivalent_wavevectors": 2, "frequency_cm-1": 38, "speed_km_per_s": 5.8, "lifetime_ps": 17, "percent_of_heat": 1.6}, {"branch": 3, "at": "q = (0, 0, 1/9)", "equivalent_wavevectors": 2, "frequency_cm-1": 36, "speed_km_per_s": 5.2, "lifetime_ps": 21, "percent_of_heat": 1.6}, {"branch": 1, "at": "q = (0, 1/9, 1/9)", "equivalent_wavevectors": 2, "frequency_cm-1": 20, "speed_km_per_s": 2.8, "lifetime_ps": 57, "percent_of_heat": 1.4}, {"branch": 2, "at": "q = (1/11, 1/9, 1/9)", "equivalent_wavevectors": 2, "frequency_cm-1": 17, "speed_km_per_s": 3.5, "lifetime_ps": 39, "percent_of_heat": 1.2}, {"branch": 2, "at": "q = (1/11, 0, 0)", "equivalent_wavevectors": 2, "frequency_cm-1": 21, "speed_km_per_s": 3.9, "lifetime_ps": 24, "percent_of_heat": 1.1}], "heat_capacity_weighted_anharmonic_linewidth_percent_of_frequency": 3.5, "cubic_forces_at_classical_thermal_displacements_percent_of_harmonic": 20, "four_phonon_percent_of_heat_carrying_phonons_scattering": 21, "tunnelling_percent_of_conductivity": 8}, "ground_state": {"method": "r²SCAN", "program": "dft", "energy_above_hull_meV_per_atom": 0, "magnetic_order": "none"}, "notes_on_the_results": {"notes": ["The direction of the lowest principal value lies 37° from a.", "The conductivity would be 27% higher without four-phonon scattering, and 1% lower in the relaxation-time approximation.", "Our own correction for the longest sound waves, which phono3py's mesh samples poorly, gives 9% of the conductivity.", "The grains' walls are taken to scatter every phonon. The conductivity in grains includes 0.39 W/(m K) of tunnelling, which was calculated again with the walls' scattering added to the modes' widths. The values by axis within one grain include tunnelling.", "Tunnelling isn't calculated again for the mean values without four-phonon scattering and with one isotope of each element, but is held at 0.39 W/(m K).", "By the fitted force constants, the lowest optical mode at Γ is 102 cm⁻¹, with 94% of its kinetic energy on Au (69% on Au1 and 15% on Au2); and the lowest mode of the waves that double the cell, at q = (1/2, 1/2, 1/2), is 32 cm⁻¹, with 85% of its kinetic energy on Au (32% on Au1 and 27% on Au2) and 12% on O. Under 40 cm⁻¹ the fit can be off by tens of cm⁻¹, and can hide a weak instability. A mode can be low because its atoms are heavy, so these shares needn't show which atom is held most loosely.", "A separate calculation of its harmonic spectrum, by frozen waves, found no imaginary mode at its own wavevectors."]}, "run_times": {"this_property": ["Drawing of randomly displaced supercells: 2 s on 4 vCPUs (AMD EPYC).", "r²SCAN single point, 78 runs: from 7 s (40 atoms, 18 k-points) to 25 s (50 atoms, 12 k-points) on 16 vCPUs, summing to 16 min.", "r²SCAN single point, 68 runs: from 11 s (30 atoms, 12 k-points) to 31 s (40 atoms, 12 k-points) on 4 vCPUs (AMD EPYC), summing to 22 min.", "r²SCAN DFPT permittivity and Born charges with their ground state (10 atoms, 180 k-points, further k-points of its own for the field's response): 34 s on 16 vCPUs (AMD EPYC).", "phono3py and FourPhonon, phonon Boltzmann transport with three-phonon scattering and randomly sampled four-phonon processes, after a fit of force constants to given forces (10 atoms, 891 three-phonon q-points): 7.4 min on 16 vCPUs (AMD EPYC).", "Together these used 7.8 vCPU-hours."]}}